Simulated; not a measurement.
{"material": "Fm-3m YSb(100) on Fm-3m TmN(100)", "family": "metals on semiconductors and insulators", "design": {"substrate": "TmN", "film": "YSb", "fit": 1}, "method": "One abrupt interface between two stoichiometric slabs in vacuum, at 0 K, with the film strained to the substrate. Indices are on the axes of each space group's standard setting. Each crystal was relaxed beforehand in r²SCAN+rVV10 in VASP. The learned potential PET-MAD ranked its faces and endings, and with D3 chose the arrangement, and but for magnetic metals and some other magnets set the film's thinning and inner displacements and each slab's far face, which DFT holds as they are. r²SCAN+rVV10 in our DFT code (PAW, 480 eV, dipole correction) relaxed up to 6 Å on each side of the interface, and the same atoms of each slab alone, for up to three pairs of endings. The values are those of the pair with the highest work of separation less the cost of its two cuts, which is the potential's less what the bare slabs gain in DFT. Band edges are those of the unstrained bulk crystals in HSE06, plus any spin–orbit shift from r²SCAN in VASP, lined up by the atoms' potentials in each slab's middle, and followed to the interface along any field there.", "check_against_measurements": {"summary": "The barriers were compared with published measurements on 249 pairs, whatever face was measured and with a pair's two barriers related by its measured gap, and were 0.45 eV off for electrons and 0.53 for holes (root mean square), with the largest misses on wide gaps. Their differences between two substrates under one metal beat predicting none, though for electrons only narrowly without the gaps of over 5 eV, but those between two metals on one substrate didn't: they were 0.44 eV off against 0.38, though 70% of those measured at 0.2 eV or more had the right sign. The works were compared with those of 62 pairs, mostly from liquid drops on ceramics or glass and then raised by 28% (the median by which the solid metals' calculated surface energies exceed their liquids' measured surface tensions), and were 0.76 J/m² too high on average, most of all on nitrides, SiC and diamond, and their differences were worse than predicting none (1.04 against 0.54 J/m²). The dipole is unchecked. Where two metals' barriers were calculated to differ by 0.65 eV or more, the measured difference was typically a third of that, so a ranking of metals is the calculation's, and may not hold in real contacts. The 25 electron barriers that were calculated at 0.6 eV or less, with 1.5 eV or more for holes, were 0.5 eV too low on average. About a fifth of the library was added after this comparison: most of its magnets, ordered alloys and semimetals, every crystal of over 24 atoms, and those with Pr, Nd or a noble gas. Eleven electron barriers with those metals, seven of them Cr's, were then 0.77 eV off, or 0.43 without Cr on BN, which was 2.2 eV too low. Three more were stopped unfinished.", "properties": {"electron barrier": {"bar": "missed, with an error in a change of substrate of 0.63 eV, against a bar of 0.40 and 1.31 for predicting no change", "least_change_taken_as_resolved": "0.65 eV"}, "hole barrier": {"bar": "missed, with an error in a change of substrate of 0.80 eV, against a bar of 0.40 and 1.71 for predicting no change", "least_change_taken_as_resolved": "0.8 eV"}}, "failed": {"a barrier's change between two metals on one substrate": "an error of 0.44 eV, against a bar of 0.40 and 0.38 for predicting no change", "work of separation": "an error in a change of 1.04 J/m², against a bar of 0.45 and 0.54 for predicting no change"}}, "known_limit": "Against measurements of liquid metals on crystals with a gap, this method's works of separation did worse than predicting no change. They are those of ideal, clean faces, and can be many times the measured ones, above all on diamond, SiC and nitrides. Where our DFT code holds a lanthanide's 4f shell in the core, it uses pslibrary's PAW files with an added f projector. That projector was set by agreement with VASP, so a repeat in VASP isn't wholly independent.", "warnings": ["The 4f electrons of Tm are held in the core, as for a trivalent atom, by pslibrary's PAW files with an added f projector that was set by agreement with VASP.", "Nothing tests how far the two crystals would react in time, or whether this interface could be grown. Other faces, endings or oxygen contents can give very different values."], "caution": "Some of these results are doubtful; see the notes after them.", "substrate": {"formula": "TmN", "space_group": "Fm-3m", "lattice_lengths_A": [4.776, 4.776, 4.776], "face": "(100)", "cells_in_the_ending": 1, "outer_planes_before_relaxing": "TmN, TmN at 2.4 Å", "on_the_relaxed_bare_face": "each element's outermost atom lies at a depth of 0.0 Å for Tm and 0.0 Å for N", "hse06_gap_eV": 0.94, "r2scan_rvv10_gap_without_spin_orbit_coupling_eV": 0.48, "spin_orbit_coupling_included": true, "bare_ionisation_energy_eV": 4.0, "bare_electron_affinity_eV": 3.06}, "film": {"formula": "YSb", "space_group": "Fm-3m", "lattice_lengths_A": [6.192, 6.192, 6.192], "face": "(100)", "cells_in_the_ending": 1, "outer_planes_before_relaxing": "YSb, YSb at 3.1 Å", "on_the_relaxed_bare_face": "each element's outermost atom lies at a depth of 0.0 Å for Sb and 0.3 Å for Y", "note": "The lattice lengths are the unstrained crystal's, and the bare levels the strained film's.", "bare_work_function_eV": 4.1}, "fit": "5 cells of YSb(100) on 8 of TmN(100), with [031] along [001], in 91.3 Å² and 200 atoms; the film is strained by −2.4% and −2.4% in the plane and +0.6% along its normal", "values": {"electron_barrier_eV": 0.24, "hole_barrier_eV": 0.69, "work_of_separation_J_per_m2": 0.74, "shortest_distance_across_A": 2.29, "interface_dipole_eV": 0.79}, "standard_errors": {}, "definitions": {"electron_barrier_eV": "The substrate's conduction edge less the Fermi level.", "hole_barrier_eV": "The Fermi level less the substrate's valence edge.", "work_of_separation_J_per_m2": "The energy to part the interface into two relaxed slabs, with the film still strained.", "shortest_distance_across_A": "The shortest distance between an atom of the substrate and one of the film.", "interface_dipole_eV": "How far joining raises the film's levels against the substrate's, from where a common vacuum level puts them."}, "search": ["the learned potential PET-MAD, with D3's dispersion, relaxed 32 placings, and has a work of separation of 0.90 J/m² for this one", "TmN ends, before relaxing and in one cell of its face, in TmN, TmN at 2.4 Å", "YSb ends, before relaxing and in one cell of its face, in YSb, YSb at 3.1 Å", "the potential has no spin, and was given Y in place of Tm"], "other_endings": [], "bonding": "shortest distance across 2.29 Å (Y–N, the film's atom first); contacts within 1.17 times their covalent radii and 0.7 Å of both atoms' shortest: Y–N 1.1 per nm² at 2.29 Å, Sb–Tm 8.8 per nm² at 3.30–3.84 Å, Y–Tm 4.4 per nm² at 3.70 Å", "structure": {"cell_A": [[6.755, 6.755, 0.0], [-6.755, 6.755, 0.0], [0.0, 0.0, 48.0]], "symbols": "Tm N Tm N Tm N Tm N Tm N Tm N Tm N Tm N Tm N Tm N Tm N Tm N Tm N Tm N Tm N Tm N Tm N Tm N Tm N Tm N Tm N Tm N Tm N Tm N Tm N Tm N Tm N Tm N Tm N Tm N Tm N Tm N Tm N Tm N Tm N Tm N Tm N Tm N Tm N Tm N Tm N Tm N Tm N Tm N Tm N Tm N Tm N Tm N Tm N Tm N Tm N Tm N Tm N Tm N Tm N Tm N Tm N Tm N Tm N Tm N Tm N Tm N Tm N Tm N Tm N Tm N Tm N Tm N Tm N Tm N Tm N Tm N Tm N Tm N Tm N Tm N Tm N Tm N Tm N Tm N Y Sb Y Sb Y Sb Y Sb Y Sb Y Sb Y Sb Y Sb Y Sb Y Sb Y Sb Y Sb Y Sb Y Sb Y Sb Y Sb Y Sb Y Sb Y Sb Y Sb", "substrate_atoms": 160, "positions_from_the_learned_potential_A": [[-1.69, 5.06, 6.7], [3.37, 10.13, 6.75], [-3.38, 3.38, 9.12], [-1.69, 5.07, 9.1], [-1.69, 5.07, 11.61], [-3.38, 3.38, 11.61], [-3.38, 3.38, 14.0], [-1.69, 5.07, 14.0], [-1.69, 5.07, 16.39], [-3.38, 3.38, 16.39], [-3.38, 3.38, 18.78], [-1.69, 5.07, 18.78], [-1.69, 5.07, 21.16], [-3.38, 3.38, 21.16], [-3.38, 3.38, 23.55], [-1.69, 5.07, 23.55], [-1.69, 5.07, 25.99], [-3.36, 3.41, 26.1], [3.33, 10.1, 28.58], [-1.69, 5.07, 29.09], [-1.69, 8.44, 6.7], [-3.38, 6.75, 6.75], [-3.38, 6.75, 9.12], [-1.69, 8.44, 9.1], [-1.69, 8.44, 11.61], [-3.38, 6.76, 11.61], [-3.38, 6.76, 14.0], [-1.69, 8.44, 14.0], [-1.69, 8.44, 16.39], [-3.38, 6.76, 16.39], [-3.38, 6.76, 18.78], [-1.69, 8.44, 18.78], [-1.69, 8.44, 21.16], [-3.38, 6.76, 21.16], [-3.38, 6.76, 23.55], [-1.69, 8.44, 23.55], [-1.68, 8.43, 26.07], [-3.35, 6.74, 26.09], [-3.41, 6.8, 28.58], [-1.62, 8.46, 28.39], [-5.07, 8.44, 6.7], [6.75, 6.75, 6.75], [-6.75, 6.75, 9.12], [1.69, 1.69, 9.1], [1.69, 1.69, 11.61], [0.0, 0.0, 11.61], [0.0, 0.0, 14.0], [1.69, 1.69, 14.0], [1.69, 1.69, 16.39], [0.0, 0.0, 16.39], [0.0, 0.0, 18.78], [1.69, 1.69, 18.78], [1.69, 1.69, 21.16], [0.0, 0.0, 21.16], [0.0, 0.0, 23.55], [1.69, 1.69, 23.55], [-5.06, 8.44, 26.05], [-0.01, 0.02, 26.05], [6.71, 6.76, 28.47], [1.69, 1.69, 28.36], [1.69, 5.06, 6.7], [-0.0, 3.38, 6.75], [0.0, 3.38, 9.12], [1.69, 5.07, 9.1], [1.69, 5.07, 11.61], [0.0, 3.38, 11.61], [0.0, 3.38, 14.0], [1.69, 5.07, 14.0], [1.69, 5.07, 16.39], [0.0, 3.38, 16.39], [0.0, 3.38, 18.78], [1.69, 5.07, 18.78], [1.69, 5.07, 21.16], [0.0, 3.38, 21.16], [0.0, 3.38, 23.55], [1.69, 5.07, 23.55], [1.68, 5.05, 26.07], [-0.04, 3.4, 26.1], [0.04, 3.33, 28.58], [1.7, 5.0, 28.39], [1.69, 8.44, 6.7], [-0.0, 6.75, 6.75], [0.0, 6.75, 9.12], [1.69, 8.44, 9.1], [1.69, 8.44, 11.61], [0.0, 6.76, 11.61], [0.0, 6.76, 14.0], [1.69, 8.44, 14.0], [1.69, 8.44, 16.39], [0.0, 6.76, 16.39], [0.0, 6.76, 18.78], [1.69, 8.44, 18.78], [1.69, 8.44, 21.16], [0.0, 6.76, 21.16], [0.0, 6.76, 23.55], [1.69, 8.44, 23.55], [1.69, 8.44, 26.05], [-0.02, 6.72, 26.1], [0.04, 6.79, 28.58], [1.69, 8.45, 28.36], [1.69, 11.82, 6.7], [-0.0, 10.13, 6.75], [0.0, 10.13, 9.12], [1.69, 11.82, 9.1], [1.69, 11.82, 11.61], [0.0, 10.13, 11.61], [0.0, 10.13, 14.0], [1.69, 11.82, 14.0], [1.69, 11.82, 16.39], [0.0, 10.13, 16.39], [0.0, 10.13, 18.78], [1.69, 11.82, 18.78], [1.69, 11.82, 21.16], [0.0, 10.13, 21.16], [0.0, 10.13, 23.55], [1.69, 11.82, 23.55], [-5.05, 5.08, 26.07], [0.02, 10.14, 26.05], [0.01, 10.17, 28.46], [-5.08, 5.14, 28.39], [-1.69, 11.82, 6.7], [3.37, 3.38, 6.75], [-3.38, 10.13, 9.12], [5.06, 5.07, 9.1], [5.07, 5.07, 11.61], [3.38, 3.38, 11.61], [3.38, 3.38, 14.0], [5.07, 5.07, 14.0], [5.07, 5.07, 16.39], [3.38, 3.38, 16.39], [3.38, 3.38, 18.78], [5.07, 5.07, 18.78], [5.07, 5.07, 21.16], [3.38, 3.38, 21.16], [3.38, 3.38, 23.55], [5.07, 5.07, 23.55], [-1.69, 11.82, 26.0], [-3.38, 10.12, 26.04], [-3.34, 10.13, 28.47], [5.07, 5.07, 28.26], [5.07, 8.44, 6.7], [3.37, 6.75, 6.75], [3.38, 6.75, 9.12], [5.06, 8.44, 9.1], [-1.69, 1.69, 11.61], [3.38, 6.76, 11.61], [3.38, 6.76, 14.0], [-1.69, 1.69, 14.0], [-1.69, 1.69, 16.39], [3.38, 6.76, 16.39], [3.38, 6.76, 18.78], [-1.69, 1.69, 18.78], [-1.69, 1.69, 21.16], [3.38, 6.76, 21.16], [3.38, 6.76, 23.55], [-1.69, 1.69, 23.55], [5.05, 8.45, 26.07], [3.36, 6.75, 26.05], [3.37, 6.71, 28.47], [5.0, 8.43, 28.39], [-0.34, 2.36, 41.01], [-1.69, 5.06, 41.3], [-1.69, 5.06, 38.1], [-0.34, 2.36, 38.01], [-0.34, 2.4, 34.91], [-1.7, 5.07, 34.91], [-1.69, 5.07, 31.34], [-0.28, 2.35, 31.76], [-3.04, 7.76, 41.01], [2.36, 3.71, 41.3], [2.36, 3.71, 38.1], [-3.04, 7.76, 38.01], [-3.04, 7.74, 34.91], [2.37, 3.72, 35.04], [2.34, 3.78, 32.08], [-3.11, 7.79, 31.76], [-1.69, 11.82, 41.01], [3.71, 7.76, 41.3], [3.71, 7.76, 38.1], [-1.69, 11.82, 38.01], [5.06, 5.07, 34.92], [3.71, 7.76, 35.04], [3.77, 7.79, 32.07], [5.06, 5.07, 31.4], [2.36, 10.46, 41.01], [-5.75, 6.41, 41.3], [-5.74, 6.41, 38.1], [2.36, 10.46, 38.01], [2.39, 10.47, 34.91], [-5.76, 6.42, 35.05], [-5.73, 6.36, 32.08], [2.34, 10.41, 31.76], [1.01, 6.41, 41.01], [-0.34, 9.11, 41.3], [-0.34, 9.11, 38.1], [1.01, 6.41, 38.01], [0.98, 6.41, 34.91], [-0.35, 9.14, 35.04], [-0.41, 9.11, 32.07], [1.03, 6.49, 31.76]], "relaxed_positions_A": [[-1.69, 5.06, 6.7], [3.37, 10.13, 6.75], [-3.38, 3.38, 9.12], [-1.69, 5.07, 9.1], [-1.69, 5.07, 11.61], [-3.38, 3.38, 11.61], [-3.38, 3.38, 14.0], [-1.69, 5.07, 14.0], [-1.69, 5.07, 16.39], [-3.38, 3.38, 16.39], [-3.38, 3.38, 18.78], [-1.69, 5.07, 18.78], [-1.69, 5.07, 21.16], [-3.38, 3.38, 21.16], [-3.38, 3.38, 23.55], [-1.69, 5.07, 23.55], [-1.69, 5.07, 25.93], [-3.36, 3.41, 25.98], [3.33, 10.07, 28.37], [-1.69, 5.07, 28.77], [-1.69, 8.44, 6.7], [-3.38, 6.75, 6.75], [-3.38, 6.75, 9.12], [-1.69, 8.44, 9.1], [-1.69, 8.44, 11.61], [-3.38, 6.76, 11.61], [-3.38, 6.76, 14.0], [-1.69, 8.44, 14.0], [-1.69, 8.44, 16.39], [-3.38, 6.76, 16.39], [-3.38, 6.76, 18.78], [-1.69, 8.44, 18.78], [-1.69, 8.44, 21.16], [-3.38, 6.76, 21.16], [-3.38, 6.76, 23.55], [-1.69, 8.44, 23.55], [-1.68, 8.43, 25.95], [-3.35, 6.74, 25.98], [-3.44, 6.8, 28.37], [-1.59, 8.48, 28.23], [-5.07, 8.44, 6.7], [6.75, 6.75, 6.75], [-6.75, 6.75, 9.12], [1.69, 1.69, 9.1], [1.69, 1.69, 11.61], [0.0, 0.0, 11.61], [0.0, 0.0, 14.0], [1.69, 1.69, 14.0], [1.69, 1.69, 16.39], [0.0, 0.0, 16.39], [0.0, 0.0, 18.78], [1.69, 1.69, 18.78], [1.69, 1.69, 21.16], [0.0, 0.0, 21.16], [0.0, 0.0, 23.55], [1.69, 1.69, 23.55], [-5.07, 8.44, 25.94], [-0.01, 0.02, 25.93], [6.69, 6.76, 28.24], [1.69, 1.69, 28.2], [1.69, 5.06, 6.7], [-0.0, 3.38, 6.75], [0.0, 3.38, 9.12], [1.69, 5.07, 9.1], [1.69, 5.07, 11.61], [0.0, 3.38, 11.61], [0.0, 3.38, 14.0], [1.69, 5.07, 14.0], [1.69, 5.07, 16.39], [0.0, 3.38, 16.39], [0.0, 3.38, 18.78], [1.69, 5.07, 18.78], [1.69, 5.07, 21.16], [0.0, 3.38, 21.16], [0.0, 3.38, 23.55], [1.69, 5.07, 23.55], [1.67, 5.06, 25.95], [-0.03, 3.39, 25.98], [0.06, 3.33, 28.37], [1.73, 4.97, 28.23], [1.69, 8.44, 6.7], [-0.0, 6.75, 6.75], [0.0, 6.75, 9.12], [1.69, 8.44, 9.1], [1.69, 8.44, 11.61], [0.0, 6.76, 11.61], [0.0, 6.76, 14.0], [1.69, 8.44, 14.0], [1.69, 8.44, 16.39], [0.0, 6.76, 16.39], [0.0, 6.76, 18.78], [1.69, 8.44, 18.78], [1.69, 8.44, 21.16], [0.0, 6.76, 21.16], [0.0, 6.76, 23.55], [1.69, 8.44, 23.55], [1.69, 8.44, 25.94], [-0.01, 6.72, 25.98], [0.05, 6.82, 28.37], [1.69, 8.44, 28.2], [1.69, 11.82, 6.7], [-0.0, 10.13, 6.75], [0.0, 10.13, 9.12], [1.69, 11.82, 9.1], [1.69, 11.82, 11.61], [0.0, 10.13, 11.61], [0.0, 10.13, 14.0], [1.69, 11.82, 14.0], [1.69, 11.82, 16.39], [0.0, 10.13, 16.39], [0.0, 10.13, 18.78], [1.69, 11.82, 18.78], [1.69, 11.82, 21.16], [0.0, 10.13, 21.16], [0.0, 10.13, 23.55], [1.69, 11.82, 23.55], [-5.05, 5.08, 25.95], [0.02, 10.14, 25.93], [0.0, 10.19, 28.24], [-5.1, 5.16, 28.23], [-1.69, 11.82, 6.7], [3.37, 3.38, 6.75], [-3.38, 10.13, 9.12], [5.06, 5.07, 9.1], [5.07, 5.07, 11.61], [3.38, 3.38, 11.61], [3.38, 3.38, 14.0], [5.07, 5.07, 14.0], [5.07, 5.07, 16.39], [3.38, 3.38, 16.39], [3.38, 3.38, 18.78], [5.07, 5.07, 18.78], [5.07, 5.07, 21.16], [3.38, 3.38, 21.16], [3.38, 3.38, 23.55], [5.07, 5.07, 23.55], [-1.69, 11.82, 25.89], [-3.37, 10.11, 25.93], [-3.32, 10.13, 28.24], [5.07, 5.07, 28.1], [5.07, 8.44, 6.7], [3.37, 6.75, 6.75], [3.38, 6.75, 9.12], [5.06, 8.44, 9.1], [-1.69, 1.69, 11.61], [3.38, 6.76, 11.61], [3.38, 6.76, 14.0], [-1.69, 1.69, 14.0], [-1.69, 1.69, 16.39], [3.38, 6.76, 16.39], [3.38, 6.76, 18.78], [-1.69, 1.69, 18.78], [-1.69, 1.69, 21.16], [3.38, 6.76, 21.16], [3.38, 6.76, 23.55], [-1.69, 1.69, 23.55], [5.06, 8.46, 25.95], [3.36, 6.75, 25.93], [3.37, 6.69, 28.24], [4.97, 8.41, 28.23], [-0.34, 2.37, 40.77], [-1.69, 5.07, 41.06], [-1.69, 5.07, 37.86], [-0.34, 2.37, 37.77], [-0.35, 2.4, 34.66], [-1.69, 5.07, 34.66], [-1.69, 5.07, 31.06], [-0.28, 2.35, 31.5], [-3.05, 7.77, 40.77], [2.36, 3.72, 41.06], [2.36, 3.72, 37.86], [-3.04, 7.77, 37.77], [-3.04, 7.74, 34.66], [2.37, 3.72, 34.75], [2.33, 3.78, 31.75], [-3.11, 7.79, 31.5], [-1.69, 11.82, 40.77], [3.71, 7.77, 41.06], [3.71, 7.77, 37.86], [-1.69, 11.82, 37.77], [5.06, 5.07, 34.68], [3.71, 7.76, 34.75], [3.78, 7.8, 31.75], [5.06, 5.07, 31.28], [2.36, 10.47, 40.77], [-5.75, 6.42, 41.06], [-5.74, 6.42, 37.86], [2.36, 10.47, 37.77], [2.39, 10.48, 34.66], [-5.75, 6.42, 34.75], [-5.72, 6.35, 31.75], [2.34, 10.41, 31.5], [1.01, 6.42, 40.77], [-0.34, 9.12, 41.06], [-0.34, 9.12, 37.86], [1.01, 6.42, 37.77], [0.98, 6.41, 34.66], [-0.34, 9.13, 34.75], [-0.41, 9.09, 31.75], [1.03, 6.48, 31.5]], "largest_force_eV_per_A": 0.044}, "notes_on_the_results": {"warnings": ["YSb has few states at its Fermi level, which its faces, strain or doping can therefore move, and it's calculated without spin–orbit coupling."]}, "run_times": ["structure search with the learned potential PET-MAD and D3 (200 atoms): 209 s on 16 vCPUs (AMD EPYC).", "r²SCAN+rVV10 potentials and edges of a bulk crystal in our DFT code (2 atoms): 4 s on 16 vCPUs (AMD EPYC).", "HSE06 band edges of a bulk crystal in our DFT code (2 atoms): 7 s on 16 vCPUs (AMD EPYC).", "r²SCAN+rVV10 relaxation of a slab in our DFT code, 3 runs (40 to 200 atoms): 23 to 965 s each on 16 vCPUs (AMD EPYC).", "r²SCAN+rVV10 single point of a slab in our DFT code (200 atoms): 394 s on 60 vCPUs (Intel Xeon).", "r²SCAN+rVV10 single point of a slab in our DFT code, 2 runs (40 to 160 atoms): 29 to 294 s each on 16 vCPUs (AMD EPYC, Intel Xeon)."]}